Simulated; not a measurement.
{"material": "amorphous Ge₃₃Si₁₈Ga₇Se₄₂", "family": "chalcogenide glasses", "design": {"Ge": 33, "As": 0, "Sb": 0, "Si": 18, "Ga": 7, "chalcogens": {"Se": 100}}, "nominal_atomic_percent": {"Ge": 33, "Si": 18, "Ga": 7, "Se": 42.0}, "method": "One small cell of this glass, which a learned potential quenched from the melt. r²SCAN-D3 in the DFT code relaxed the atoms without spin, in a cell whose volume the potential had set, and HSE06 was run on the result. A gap lies between a cell's highest filled and lowest empty levels at Γ. The gap without tail states leaves about four orbitals per hundred atoms out of each band. The formation energy is from the elements' crystals, with no correction. The quench is many orders of magnitude faster than any real melt's, and the glass has no hydrogen or pores, so a deposited film may be denser or lighter. This composition may crystallise or unmix when it is really melted. In tests r²SCAN-D3 lowered the potential's resting cells by 20 to 75 meV/atom, so the potential's structures are approximate.", "check_against_measurements": "None of these values has been checked against measurements.", "atoms_in_the_cell": {"Ga": 6, "Ge": 26, "Se": 33, "Si": 14}, "shows_crystalline_order": false, "formation_energy_ev_per_atom": -0.131, "r2scan_gap_ev": 0.693, "r2scan_gap_without_tail_states_ev": 1.471, "hse06_gap_ev": 0.969, "hse06_gap_without_tail_states_ev": 1.84, "relaxation": {"converged": true, "steps": 20, "energy_change_ev": -3.014, "largest_force_left_ev_per_angstrom": 0.051}, "structure_from_the_learned_potential": {"cubic_cell_side_angstrom": 12.77, "positions_angstrom": {"Ga": [[9.488, 9.441, 1.301], [3.808, 5.187, 1.575], [3.088, 7.474, 11.063], [7.556, 7.658, 5.663], [7.536, 3.565, 4.705], [0.25, 10.825, 10.334]], "Ge": [[1.8, 4.045, 9.01], [5.3, 10.95, 6.408], [5.416, 11.218, 0.597], [7.595, 12.454, 4.092], [9.327, 11.858, 11.735], [0.225, 0.215, 11.722], [10.13, 7.989, 12.174], [6.969, 12.539, 11.912], [12.697, 5.085, 7.777], [11.238, 1.759, 0.124], [6.764, 7.848, 10.474], [3.503, 10.368, 4.676], [6.492, 7.592, 0.193], [7.205, 2.032, 0.206], [12.765, 8.012, 2.542], [11.329, 10.102, 8.641], [4.847, 10.716, 8.845], [3.951, 3.64, 12.413], [9.823, 4.96, 1.44], [7.344, 5.498, 1.172], [3.544, 3.405, 7.275], [4.595, 8.294, 9.294], [5.862, 4.863, 3.144], [9.264, 2.507, 1.511], [2.366, 5.135, 11.126], [8.851, 6.785, 7.612]], "Se": [[0.845, 10.271, 2.269], [1.369, 10.79, 5.908], [5.528, 2.321, 5.731], [6.395, 4.191, 11.966], [0.012, 0.62, 3.481], [2.485, 11.466, 8.951], [3.144, 8.045, 7.288], [10.189, 11.758, 1.165], [9.215, 6.928, 3.939], [4.738, 1.711, 9.611], [3.52, 12.587, 3.631], [1.377, 4.903, 2.026], [7.98, 5.991, 9.694], [2.622, 4.791, 5.416], [7.797, 0.392, 8.064], [10.71, 10.417, 4.842], [4.076, 7.568, 0.655], [2.625, 0.139, 12.387], [7.039, 9.512, 1.576], [8.842, 4.361, 6.841], [11.776, 6.264, 9.703], [11.149, 1.457, 6.877], [5.222, 5.094, 7.901], [0.919, 1.815, 9.677], [11.398, 4.225, 12.13], [10.137, 1.106, 10.782], [12.542, 7.076, 6.379], [11.671, 3.877, 4.372], [7.943, 9.687, 9.466], [7.443, 10.051, 5.72], [5.515, 2.046, 1.925], [1.26, 9.03, 11.746], [5.403, 7.029, 4.549]], "Si": [[6.46, 0.294, 6.157], [0.012, 11.177, 4.169], [5.589, 12.61, 2.654], [11.056, 3.739, 6.582], [10.528, 8.677, 3.319], [4.096, 6.242, 6.316], [9.969, 9.827, 10.576], [11.08, 1.659, 4.593], [11.115, 7.723, 8.049], [6.164, 12.629, 9.621], [8.891, 1.722, 3.734], [0.532, 5.439, 12.714], [2.82, 0.606, 10.175], [12.453, 7.683, 0.099]]}}, "structure_relaxed_by_dft": {"cubic_cell_side_angstrom": 12.77, "positions_angstrom": {"Ga": [[9.842, 9.445, 0.988], [3.837, 5.408, 1.583], [3.116, 7.466, 11.303], [7.839, 7.917, 5.592], [6.78, 3.024, 4.139], [0.333, 10.539, 9.989]], "Ge": [[1.896, 4.057, 9.015], [5.028, 10.892, 6.517], [5.56, 10.997, 0.504], [7.25, 12.4, 4.334], [9.396, 11.975, 11.464], [12.62, 12.587, 11.948], [10.041, 8.021, 11.797], [7.046, 12.493, 11.992], [12.751, 5.097, 7.754], [11.164, 1.843, 12.614], [6.848, 7.929, 10.359], [3.426, 9.993, 4.67], [6.75, 7.615, 0.11], [7.245, 1.954, 0.312], [12.594, 7.908, 2.117], [11.302, 10.326, 8.277], [4.842, 10.798, 9.023], [3.779, 3.475, 12.749], [10.009, 4.814, 1.682], [7.539, 5.49, 1.171], [3.747, 3.536, 7.284], [4.553, 8.434, 9.637], [5.876, 5.133, 3.105], [9.347, 2.35, 1.556], [2.511, 5.079, 11.249], [9.074, 6.947, 7.531]], "Se": [[0.975, 9.995, 2.38], [1.453, 10.735, 6.028], [4.763, 2.014, 5.559], [6.349, 4.073, 12.199], [12.584, 0.371, 3.575], [2.453, 11.672, 9.074], [3.38, 7.892, 7.576], [10.68, 11.796, 0.783], [9.188, 6.965, 3.837], [4.502, 1.752, 9.947], [3.491, 12.233, 3.531], [1.259, 5.753, 2.083], [8.101, 6.121, 9.579], [2.867, 4.956, 5.457], [7.416, 0.738, 8.152], [10.822, 10.046, 4.951], [4.323, 7.733, 0.705], [2.195, 0.247, 12.683], [7.345, 9.528, 1.464], [9.041, 4.569, 6.896], [11.862, 6.351, 9.588], [10.933, 1.46, 7.01], [5.595, 4.925, 7.919], [0.796, 1.991, 9.663], [11.31, 4.367, 12.252], [9.898, 1.424, 10.597], [12.664, 6.964, 6.244], [11.788, 3.689, 4.409], [7.799, 9.833, 9.313], [7.475, 10.364, 5.845], [5.562, 1.805, 2.09], [1.34, 9.152, 11.791], [5.688, 7.097, 4.673]], "Si": [[6.045, 0.275, 6.345], [0.074, 10.934, 4.28], [5.541, 12.279, 2.593], [11.118, 3.735, 6.61], [10.543, 8.632, 3.16], [4.445, 6.231, 6.468], [9.958, 9.922, 10.269], [10.981, 1.554, 4.725], [11.347, 7.878, 7.927], [6.021, 12.748, 9.832], [8.796, 1.481, 3.761], [0.537, 5.597, 12.581], [2.533, 0.741, 10.49], [12.344, 7.776, 12.466]]}}, "run_times": ["a learned potential's quench at 0.5 K/ps in LAMMPS, 4 melts to a run, 4 runs (400 atoms): 8,409 to 8,988 s each on 4 vCPUs (AMD EPYC).", "a learned potential's quench of 6 small cells in LAMMPS (79 atoms): 345 s on 4 vCPUs (AMD EPYC).", "r²SCAN-D3 relaxation, 6 runs (77 to 83 atoms): 91 to 182 s each on 16 vCPUs (AMD EPYC, Intel Xeon).", "r²SCAN-D3 single point, 6 runs (77 to 83 atoms): 9 to 17 s each on 16 vCPUs (AMD EPYC, Intel Xeon).", "HSE06 single point, 6 runs (77 to 83 atoms): 28 to 36 s each on 16 vCPUs (AMD EPYC)."]}